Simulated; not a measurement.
{"material": "Im-3m Mo(110) on Pm-3m CsBr(110)", "family": "metals on semiconductors and insulators", "design": {"substrate": "CsBr", "film": "Mo", "fit": 1}, "method": "One abrupt interface between two stoichiometric slabs in vacuum, at 0 K, with the film strained to the substrate. Indices are on the axes of each space group's standard setting. Each crystal was relaxed beforehand in r²SCAN+rVV10 in VASP. The learned potential PET-MAD ranked its faces and endings, and with D3 chose the arrangement, and but for magnetic metals and some other magnets set the film's thinning and inner displacements and each slab's far face, which DFT holds as they are. r²SCAN+rVV10 in our DFT code (PAW, 480 eV, dipole correction) relaxed up to 6 Å on each side of the interface, and the same atoms of each slab alone, for up to three pairs of endings. The values are those of the pair with the highest work of separation less the cost of its two cuts, which is the potential's less what the bare slabs gain in DFT. Band edges are those of the unstrained bulk crystals in HSE06, plus any spin–orbit shift from r²SCAN in VASP, lined up by the atoms' potentials in each slab's middle, and followed to the interface along any field there.", "check_against_measurements": {"summary": "The barriers were compared with published measurements on 249 pairs, whatever face was measured and with a pair's two barriers related by its measured gap, and were 0.45 eV off for electrons and 0.53 for holes (root mean square), with the largest misses on wide gaps. Their differences between two substrates under one metal beat predicting none, though for electrons only narrowly without the gaps of over 5 eV, but those between two metals on one substrate didn't: they were 0.44 eV off against 0.38, though 70% of those measured at 0.2 eV or more had the right sign. The works were compared with those of 62 pairs, mostly from liquid drops on ceramics or glass and then raised by 28% (the median by which the solid metals' calculated surface energies exceed their liquids' measured surface tensions), and were 0.76 J/m² too high on average, most of all on nitrides, SiC and diamond, and their differences were worse than predicting none (1.04 against 0.54 J/m²). The dipole is unchecked. Where two metals' barriers were calculated to differ by 0.65 eV or more, the measured difference was typically a third of that, so a ranking of metals is the calculation's, and may not hold in real contacts. The 25 electron barriers that were calculated at 0.6 eV or less, with 1.5 eV or more for holes, were 0.5 eV too low on average. About a fifth of the library was added after this comparison: most of its magnets, ordered alloys and semimetals, every crystal of over 24 atoms, and those with Pr, Nd or a noble gas. Eleven electron barriers with those metals, seven of them Cr's, were then 0.77 eV off, or 0.43 without Cr on BN, which was 2.2 eV too low. Three more were stopped unfinished.", "properties": {"electron barrier": {"bar": "missed, with an error in a change of substrate of 0.63 eV, against a bar of 0.40 and 1.31 for predicting no change", "least_change_taken_as_resolved": "0.65 eV"}, "hole barrier": {"bar": "missed, with an error in a change of substrate of 0.80 eV, against a bar of 0.40 and 1.71 for predicting no change", "least_change_taken_as_resolved": "0.8 eV"}}, "failed": {"a barrier's change between two metals on one substrate": "an error of 0.44 eV, against a bar of 0.40 and 0.38 for predicting no change", "work of separation": "an error in a change of 1.04 J/m², against a bar of 0.45 and 0.54 for predicting no change"}}, "warnings": ["Nothing tests how far the two crystals would react in time, or whether this interface could be grown. Other faces, endings or oxygen contents can give very different values."], "caution": "Some of these results are doubtful; see the notes after them.", "substrate": {"formula": "CsBr", "space_group": "Pm-3m", "lattice_lengths_A": [4.271, 4.271, 4.271], "face": "(110)", "cells_in_the_ending": 1, "outer_planes_before_relaxing": "CsBr, CsBr at 3.0 Å", "on_the_relaxed_bare_face": "each element's outermost atom lies at a depth of 0.0 Å for Br and 0.0 Å for Cs", "hse06_gap_eV": 5.57, "r2scan_rvv10_gap_without_spin_orbit_coupling_eV": 5.26, "spin_orbit_coupling_included": true, "bare_ionisation_energy_eV": 6.08, "bare_electron_affinity_eV": 0.51}, "film": {"formula": "Mo", "space_group": "Im-3m", "lattice_lengths_A": [3.149, 3.149, 3.149], "face": "(110)", "cells_in_the_ending": 1, "outer_planes_before_relaxing": "Mo, Mo at 2.2 Å", "note": "The lattice lengths are the unstrained crystal's, and the bare levels the strained film's.", "bare_work_function_eV": 4.95}, "fit": "4 cells of Mo(110) on 1 of CsBr(110), with [1-10] along [001], in 25.8 Å² and 36 atoms; the film is strained by −4.1% and −4.1% in the plane and +2.9% along its normal", "values": {"electron_barrier_eV": 1.83, "hole_barrier_eV": 3.73, "work_of_separation_J_per_m2": 0.6, "shortest_distance_across_A": 2.78, "interface_dipole_eV": 2.6}, "standard_errors": {}, "definitions": {"electron_barrier_eV": "The substrate's conduction edge less the Fermi level.", "hole_barrier_eV": "The Fermi level less the substrate's valence edge.", "work_of_separation_J_per_m2": "The energy to part the interface into two relaxed slabs, with the film still strained.", "shortest_distance_across_A": "The shortest distance between an atom of the substrate and one of the film.", "interface_dipole_eV": "How far joining raises the film's levels against the substrate's, from where a common vacuum level puts them."}, "search": ["the learned potential PET-MAD, with D3's dispersion, relaxed 32 placings, and has a work of separation of 0.51 J/m² for this one", "CsBr ends, before relaxing and in one cell of its face, in CsBr, CsBr at 3.0 Å"], "other_endings": [], "bonding": "shortest distance across 2.78 Å (Mo–Br, the film's atom first); contacts within 1.17 times their covalent radii and 0.7 Å of both atoms' shortest: Mo–Br 3.9 per nm² at 2.78 Å, Mo–Cs 15.5 per nm² at 3.80–4.05 Å", "structure": {"cell_A": [[4.271, 0.0, 0.0], [0.0, 6.04, 0.0], [0.0, 0.0, 43.2]], "symbols": "Cs Br Cs Br Cs Br Cs Br Cs Br Cs Br Mo Mo Mo Mo Mo Mo Mo Mo Mo Mo Mo Mo Mo Mo Mo Mo Mo Mo Mo Mo Mo Mo Mo Mo", "substrate_atoms": 12, "positions_from_the_learned_potential_A": [[0.0, 3.02, 6.79], [2.13, 6.04, 6.77], [0.01, 0.01, 9.8], [2.13, 3.02, 9.79], [0.0, 3.02, 12.83], [2.14, 0.0, 12.83], [0.0, 0.0, 15.85], [2.14, 3.02, 15.85], [4.27, 3.02, 18.87], [2.13, 6.04, 18.86], [4.27, 0.02, 21.73], [2.13, 3.01, 22.08], [2.1, 4.48, 36.43], [2.1, 2.97, 34.19], [2.1, 4.48, 31.91], [2.1, 2.97, 29.62], [2.1, 4.46, 27.34], [2.1, 2.95, 24.91], [4.24, 5.99, 36.43], [4.24, 4.48, 34.19], [4.24, 5.99, 31.91], [4.24, 4.47, 29.63], [4.24, 5.99, 27.39], [4.24, 4.47, 25.14], [2.1, 1.46, 36.43], [2.1, 5.99, 34.19], [2.1, 1.46, 31.91], [2.1, 5.99, 29.64], [2.1, 1.47, 27.35], [2.1, 5.97, 25.16], [4.24, 2.97, 36.43], [4.24, 1.46, 34.19], [4.24, 2.97, 31.91], [4.24, 1.46, 29.63], [4.23, 2.97, 27.3], [4.24, 1.42, 25.15]], "relaxed_positions_A": [[0.0, 3.02, 6.79], [2.13, 6.04, 6.77], [0.01, 0.01, 9.8], [2.13, 3.02, 9.79], [0.0, 3.02, 12.83], [2.14, 0.0, 12.83], [0.0, 0.0, 15.85], [2.14, 3.02, 15.85], [4.26, 3.01, 18.89], [2.13, 6.03, 18.78], [4.26, -0.01, 21.7], [2.11, 3.0, 22.01], [2.1, 4.47, 36.49], [2.1, 2.96, 34.25], [2.1, 4.48, 31.97], [2.1, 2.97, 29.66], [2.1, 4.48, 27.39], [2.1, 2.97, 24.79], [4.24, 5.98, 36.49], [4.24, 4.47, 34.25], [4.24, 5.99, 31.97], [4.24, 4.48, 29.69], [4.24, 5.99, 27.35], [4.24, 4.47, 25.2], [2.1, 1.45, 36.49], [2.1, 5.98, 34.25], [2.1, 1.46, 31.97], [2.1, 5.99, 29.67], [2.1, 1.47, 27.39], [2.1, 5.99, 25.13], [4.24, 2.96, 36.49], [4.24, 1.45, 34.25], [4.24, 2.97, 31.97], [4.24, 1.46, 29.69], [4.24, 2.97, 27.35], [4.24, 1.47, 25.2]], "largest_force_eV_per_A": 0.073}, "notes_on_the_results": {"known_limit": "Against measurements of liquid metals on crystals with a gap, this method's works of separation did worse than predicting no change. They are those of ideal, clean faces, and can be many times the measured ones, above all on diamond, SiC and nitrides. "}, "run_times": ["structure search with the learned potential PET-MAD and D3 (36 atoms): 86 s on 16 vCPUs (AMD EPYC).", "r²SCAN+rVV10 potentials and edges of a bulk crystal in our DFT code (2 atoms): 4 s on 16 vCPUs (Intel Xeon).", "HSE06 band edges of a bulk crystal in our DFT code (2 atoms): 6 s on 16 vCPUs (AMD EPYC).", "r²SCAN+rVV10 relaxation of a slab in our DFT code, 3 runs (12 to 36 atoms): 20 to 81 s each on 16 vCPUs (AMD EPYC, Intel Xeon).", "r²SCAN+rVV10 single point of a slab in our DFT code, 3 runs (12 to 36 atoms): 13 to 64 s each on 16 vCPUs (AMD EPYC)."]}